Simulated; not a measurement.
{"material": "F-43m GaN(110) on Cmce P(010)", "family": "junctions of semiconductors and insulators", "design": {"substrate": "P", "film": "GaN F-43m", "fit": 1}, "method": "One abrupt interface between two stoichiometric slabs in vacuum, at 0 K, with the film strained to the substrate. Indices are on the axes of each space group's standard setting. Each crystal was relaxed beforehand in r²SCAN+rVV10 in VASP. The learned potential PET-MAD ranked its faces and endings, and with D3 chose the arrangement, and but for magnetic metals and some other magnets set the film's thinning and inner displacements and each slab's far face, which DFT holds as they are. r²SCAN+rVV10 in our DFT code (PAW, 480 eV, dipole correction) relaxed up to 6 Å on each side of the interface, and the same atoms of each slab alone, for up to three pairs of endings. The values are those of the pair with the highest work of separation less the cost of its two cuts, which is the potential's less what the bare slabs gain in DFT. Band edges are those of the unstrained bulk crystals in HSE06, plus any spin–orbit shift from r²SCAN in VASP, lined up by the atoms' potentials in each slab's middle, and followed to the interface along any field there.", "check_against_measurements": {"summary": "The valence offsets were compared with published measurements on 103 pairs, whatever face was measured, and the conduction offsets on 40, many of them derived from measured gaps. They were 0.91 and 0.93 eV off (root mean square). Half of the valence offsets were within 0.38 eV, but 19 missed by over 1 eV, and the worst by 3.9 eV. Sorted afterwards, those with a face that is said to be made neutral by a partly filled plane, or with a warning of a field, did no better than predicting no change, and those with a gap of over 6 eV were about 1.2 eV off. The work and the dipole are unchecked. About a fifth of the library was added after this comparison: most of its magnets, ordered alloys and semimetals, every crystal of over 24 atoms, and those with Pr, Nd or a noble gas.", "properties": {"valence offset": {"bar": "missed, with a mean error in a change of 0.92 eV, against a bar of 0.35 and 1.76 for predicting no change", "least_change_taken_as_resolved": "0.95 eV"}, "conduction offset": {"bar": "missed, with a mean error in a change of 0.70 eV, against a bar of 0.35 and 1.42 for predicting no change", "least_change_taken_as_resolved": "0.95 eV"}}}, "known_limit": "Our DFT code often warns that a k-mesh, which is shifted off Γ, lacks the crystal's symmetry. For 107 bulk crystals with that warning, the HSE06 gaps were within 0.1 eV of VASP's. Its effect on the slabs is untested.", "warnings": ["Nothing tests how far the two crystals would react in time, or whether this interface could be grown. Other faces, endings or oxygen contents can give very different values."], "caution": "Some of these results are doubtful; see the notes after them.", "substrate": {"formula": "P", "space_group": "Cmce", "lattice_lengths_A": [3.287, 10.659, 4.484], "face": "(010)", "cells_in_the_ending": 1, "outer_planes_before_relaxing": "P₂, P₂ at 2.1 Å", "hse06_gap_eV": 0.39, "r2scan_rvv10_gap_without_spin_orbit_coupling_eV": 0.01, "spin_orbit_coupling_included": false, "bare_ionisation_energy_eV": 4.67, "bare_electron_affinity_eV": 4.27}, "film": {"formula": "GaN", "space_group": "F-43m", "lattice_lengths_A": [4.497, 4.497, 4.497], "face": "(110)", "cells_in_the_ending": 1, "outer_planes_before_relaxing": "GaN, GaN at 1.6 Å", "on_the_relaxed_bare_face": "each element's outermost atom lies at a depth of 0.0 Å for N and 0.2 Å for Ga", "note": "The lattice lengths are the unstrained crystal's, and the bare levels the strained film's.", "hse06_gap_eV": 3.0, "r2scan_rvv10_gap_without_spin_orbit_coupling_eV": 2.14, "spin_orbit_coupling_included": true, "bare_ionisation_energy_eV": 6.65, "bare_electron_affinity_eV": 3.65}, "fit": "1 cell of GaN(110) on 1 of P(010), with [1-10] along [100], in 14.7 Å² and 44 atoms; the film is strained by +3.4% and −0.3% in the plane and −0.2% along its normal", "values": {"valence_offset_eV": -3.28, "conduction_offset_eV": -0.66, "work_of_separation_J_per_m2": 0.82, "shortest_distance_across_A": 1.82, "interface_dipole_eV": -1.29, "alignment": "a broken gap (type III), with the lower conduction edge in GaN and the higher valence edge in P"}, "standard_errors": {"valence_offset_eV": 0.2, "conduction_offset_eV": 0.2, "interface_dipole_eV": 0.2}, "definitions": {"valence_offset_eV": "The film's valence edge less the substrate's.", "conduction_offset_eV": "The film's conduction edge less the substrate's.", "work_of_separation_J_per_m2": "The energy to part the interface into two relaxed slabs, with the film still strained.", "shortest_distance_across_A": "The shortest distance between an atom of the substrate and one of the film.", "interface_dipole_eV": "How far joining raises the film's levels against the substrate's, from where a common vacuum level puts them.", "standard_errors": "Rough allowances for tied endings, a field in a slab, charge in r²SCAN's bands or a semimetal's gap on the k-mesh. They aren't statistical, and leave out the method's own error."}, "search": ["the learned potential PET-MAD, with D3's dispersion, relaxed 32 placings, and has a work of separation of 0.78 J/m² for this one", "P ends, before relaxing and in one cell of its face, in P₂, P₂ at 2.1 Å", "GaN ends, before relaxing and in one cell of its face, in GaN, GaN at 1.6 Å"], "other_endings": [], "bonding": "shortest distance across 1.82 Å (N–P, the film's atom first); contacts within 1.17 times their covalent radii and 0.7 Å of both atoms' shortest: N–P 6.8 per nm² at 1.82 Å, Ga–P 6.8 per nm² at 2.32 Å", "structure": {"cell_A": [[3.287, 0.0, 0.0], [0.0, 4.484, 0.0], [0.0, 0.0, 57.6]], "symbols": "P P P P P P P P P P P P P P P P P P P P Ga N Ga N Ga N Ga N Ga N Ga N Ga N Ga N Ga N Ga N Ga N Ga N", "substrate_atoms": 20, "positions_from_the_learned_potential_A": [[1.64, 1.89, 7.06], [3.28, 0.44, 7.05], [1.64, 2.67, 9.15], [3.28, 4.14, 9.15], [0.0, 1.85, 12.37], [1.64, 0.39, 12.37], [0.0, 2.63, 14.48], [1.64, 4.1, 14.48], [1.64, 1.85, 17.7], [0.0, 0.39, 17.7], [1.64, 2.63, 19.81], [0.0, 4.1, 19.81], [0.0, 1.85, 23.03], [1.64, 0.39, 23.03], [0.0, 2.63, 25.14], [1.64, 4.1, 25.14], [1.69, 1.87, 28.31], [0.05, 0.58, 28.75], [1.69, 3.24, 31.16], [0.05, 0.19, 31.47], [0.05, 3.97, 50.34], [1.69, 3.13, 50.55], [1.69, 1.94, 49.02], [0.05, 0.86, 48.98], [0.05, 4.19, 47.37], [1.69, 3.09, 47.39], [1.69, 1.95, 45.81], [0.05, 0.85, 45.81], [0.05, 4.2, 44.22], [1.69, 3.1, 44.22], [1.69, 1.95, 42.63], [0.05, 0.85, 42.63], [0.05, 4.2, 41.05], [1.69, 3.1, 41.05], [1.69, 1.95, 39.46], [0.05, 0.85, 39.46], [0.05, 4.19, 37.9], [1.69, 3.1, 37.87], [1.69, 1.94, 36.33], [0.05, 0.85, 36.29], [0.05, 4.18, 34.74], [1.69, 3.1, 34.74], [1.69, 2.01, 33.15], [0.05, 0.85, 33.13]], "relaxed_positions_A": [[1.64, 1.89, 7.06], [3.28, 0.44, 7.05], [1.64, 2.67, 9.15], [3.28, 4.14, 9.15], [0.0, 1.85, 12.37], [1.64, 0.39, 12.37], [0.0, 2.63, 14.48], [1.64, 4.1, 14.48], [1.64, 1.85, 17.7], [0.0, 0.39, 17.7], [1.64, 2.63, 19.81], [0.0, 4.1, 19.81], [0.0, 1.85, 23.03], [1.64, 0.39, 23.03], [0.0, 2.63, 25.14], [1.64, 4.1, 25.14], [1.7, 1.88, 28.18], [0.05, 0.57, 28.62], [1.69, 3.25, 31.23], [0.05, 0.22, 31.51], [0.05, 3.96, 50.41], [1.7, 3.11, 50.62], [1.69, 1.92, 49.09], [0.05, 0.85, 49.05], [0.05, 4.17, 47.44], [1.69, 3.07, 47.46], [1.69, 1.94, 45.88], [0.05, 0.84, 45.88], [0.05, 4.18, 44.29], [1.69, 3.08, 44.29], [1.69, 1.94, 42.7], [0.05, 0.84, 42.7], [0.05, 4.18, 41.12], [1.69, 3.08, 41.12], [1.69, 1.94, 39.53], [0.05, 0.84, 39.53], [0.05, 4.18, 37.95], [1.69, 3.08, 37.95], [1.69, 1.93, 36.38], [0.05, 0.84, 36.37], [0.05, 4.18, 34.79], [1.69, 3.09, 34.82], [1.69, 2.03, 33.2], [0.05, 0.86, 33.21]], "largest_force_eV_per_A": 0.044}, "notes_on_the_results": {"warnings": ["r²SCAN all but closes P's gap, so its edges are less sure.", "In r²SCAN's narrower gaps the two crystals' bands overlap, so charge that passes between them may make the offsets too small.", "The joined cell has rearranged, moving an atom of P in P by 1.2 Å, and another search could end elsewhere."]}, "run_times": ["structure search with the learned potential PET-MAD and D3 (44 atoms): 126 s on 16 vCPUs (AMD EPYC).", "r²SCAN+rVV10 potentials and edges of a bulk crystal in our DFT code, 2 runs (2 to 4 atoms): 6 s each on 16 vCPUs (AMD EPYC).", "HSE06 band edges of a bulk crystal in our DFT code, 2 runs (2 to 4 atoms): 4 to 7 s each on 16 vCPUs (AMD EPYC).", "r²SCAN+rVV10 relaxation of a slab in our DFT code, 3 runs (20 to 44 atoms): 18 to 61 s each on 16 vCPUs (AMD EPYC).", "r²SCAN+rVV10 single point of a slab in our DFT code, 3 runs (20 to 44 atoms): 12 to 59 s each on 16 vCPUs (Intel Xeon)."]}